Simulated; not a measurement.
{"subject": "a clean grain boundary", "material": "TaN (WC type)", "boundary": "(11-27) twin boundary", "method": "Plane-wave PAW DFT in our DFT code, at 0 K, without vibrations or spin–orbit coupling. The cell is a periodic bicrystal of 116 atoms, with two equivalent boundaries about 12 Å apart. r²SCAN relaxed its atoms (to 0.01 eV/Å, from a shaken start in place of the program's test for saddles) and its third vector, with the other two held at r²SCAN's bulk lattice. The boundary's energy is the bicrystal's excess over the perfect crystal, on the same k-points in the plane. The work of separation is the energy to part one boundary into two faces in the same repeat, so it has no plastic work and no larger reconstruction. The faces are as the cut leaves them, and may keep part of the boundary. They may also be rough, or rebuild within that repeat as they relax. r²SCAN relaxed the faces on a coarser mesh, and their energy is on the bicrystal's. The values in PBEsol and RPBE are single points on r²SCAN's structures, scaled evenly to each method's own bulk volume. The bicrystal's mesh has 64 k-points, a Gaussian smearing of 0.15 eV is extrapolated to none, and the smooth cutoff's middle is 510 eV in r²SCAN, 480 eV in PBEsol and 480 eV in RPBE. The search for lower electronic states was on for these energies.", "search": "Potentials only proposed the structures. 4,792 trials, many with annealing, varied the grains' slide and the boundary's number of atoms, in repeats of up to 2 coincidence cells, at the crystal's own composition. Most ran on the learned potential NEP89, and the learned potential PET-MAD ranked the best. The first two searches, which were independent, did not end on the same energy. r²SCAN relaxed 5 candidates, and this is the lowest that ended soundly, or the simplest within 0.003 J/m² plus 0.7% of it. The cut is the weaker in r²SCAN of the two weakest that the potential found in 761 trials, in the boundary's own repeat and a larger one. It tried flat and wavy cuts, and others from annealing which side each atom goes to, on a fitted count of broken bonds.", "lab_check": "Our energies of conducting compounds' boundaries have no lab check, as we found no usable measurement.", "our_tests": "These are of samples from all our crystals. Of 62 boundaries searched again, about three times as long and from other seeds, 4 fell by 3 to 5% in energy and no other by over 1%. In 30, grains 1.7 times as thick changed the energy by 1.3% on average (at most 6.5%), and the excess volume by 0.03 Å (10% of its mean). Relaxing 13 again, with no symmetry and the program's own tolerances and test for saddles, left 12 within 0.5%, while one grain of the other transformed. On six, VASP's r²SCAN was within 3% of our DFT code's in the work of separation, and in the energy within 4%, or 0.003 J/m² for a twin of 0.02.", "doubts": ["Its work of separation is an upper bound, as a larger repeat or a further search may find a weaker cut."], "geometry": {"relation": "The upper grain is the lower one turned by 180° about the boundary's normal.", "disorientation_deg": 67, "lower_grain's_directions": {"x": "[1-100]", "y": "[7 7 -14 -6]"}, "r²SCAN_lattice_constants_A": [2.937, 2.937, 2.885], "in_series": ["twins by 180° on planes through [1-100], at 31° (twice the plane's angle to (0001))"]}, "boundary_energy_J_m2": {"r²SCAN": 2.825, "PBEsol": 2.859, "RPBE": 2.438}, "work_of_separation_J_m2": {"r²SCAN": 3.98, "PBEsol": 4.19, "RPBE": 3.05}, "agreement": "The methods agree on the sign of the boundary's energy, and span 15% of r²SCAN's value. The methods agree on the sign of the work of separation, and span 29% of r²SCAN's value.", "r²SCAN_plain_faces": {"about": "r²SCAN relaxed the perfect crystal's slab, 14 Å thick or more and in its smallest repeat, at the flat cut on this plane that the potential found weakest. Where the grains' planes differ, it's the mean of their two slabs. They weren't rebuilt, and here lie well above the faces that the boundary's own cut leaves. The work to those faces is the work of that cleaving less the boundary's energy.", "work_of_cleaving_the_perfect_crystal_J_m2": 7.8, "work_of_separation_to_those_faces_J_m2": 4.98}, "r²SCAN_form": {"about": "A bond joins unlike atoms within 2.78 Å, so any between like atoms go uncounted. An atom is disturbed if its nearest shells, of twelve or more atoms, lie, as a root mean square, over a tenth of the shortest bond from their places in either grain. A hole's radius is the distance from its middle to the nearest nucleus. Counts are for one boundary.", "excess_volume_A3_per_A2": 0.38, "repeat_in_coincidence_cells": 1, "repeat's_area_A2": 54.3, "the_boundary's_plane_is": "no mirror or glide plane", "disturbed_atoms_per_nm2": 46.0, "net_bonds_missing_per_nm2": 14.7, "bonds_cut_in_separation_per_nm2": 23.9, "shortest_distances_A": {"bicrystal": {"N–N": 2.53, "N–Ta": 2.03, "Ta–Ta": 2.71}, "bulk": {"N–N": 2.88, "N–Ta": 2.23, "Ta–Ta": 2.88}}, "roomiest_hole's_radius_A": {"bicrystal": 2.07, "bulk": 1.84}}, "r²SCAN_sites": {"about": "The 12 most disturbed of the boundary's unlike sites, and then the bulk's.", "columns": ["element", "height_over_the_boundary_A", "in_each_repeat", "bonds", "shortest_bond_A", "mean_bond_A", "voronoi_volume_A3", "bader_charge_e"], "rows": [["N", 0.52, 1, 5, 2.03, 2.08, 10.6, -1.69], ["N", -0.67, 1, 5, 2.06, 2.12, 11.3, -1.69], ["N", -0.67, 1, 6, 2.14, 2.33, 12.6, -1.71], ["Ta", -0.62, 1, 5, 2.03, 2.1, 10.7, 1.78], ["Ta", 0.53, 1, 5, 2.06, 2.14, 11.4, 1.76], ["N", 0.6, 1, 6, 2.19, 2.41, 13.6, -1.64], ["N", 0.6, 1, 6, 2.12, 2.21, 10.7, -1.77], ["N", 1.55, 1, 4, 2.09, 2.1, 13.0, -1.61], ["N", -1.58, 1, 4, 2.05, 2.08, 12.6, -1.61], ["Ta", 0.79, 1, 5, 2.13, 2.23, 12.4, 1.66], ["Ta", 1.32, 1, 5, 2.11, 2.24, 12.2, 1.44], ["Ta", -1.53, 1, 5, 2.16, 2.29, 12.8, 1.34], ["Ta", "bulk", null, 6, 2.23, 2.23, 10.8, 1.66], ["N", "bulk", null, 6, 2.23, 2.23, 10.8, -1.66]]}, "r²SCAN_other_forms": [{"repeat_in_coincidence_cells": 2, "boundary_energy_J_m2": 2.917, "excess_volume_A3_per_A2": 0.42}, {"repeat_in_coincidence_cells": 1, "boundary_energy_J_m2": 2.924, "excess_volume_A3_per_A2": 0.42}], "r²SCAN_structure": {"about": "The relaxed bicrystal, in Cartesian Å. One boundary lies at z = 11.89, and the other at about 0.", "cell": [[5.086, 0.0, 0.0], [-2.543, 10.675, 0.0], [0.0, 0.0, 23.779]], "atoms": ["N 0.02 9.03 0.52", "Ta -0.87 4.43 0.53", "N 2.53 10.52 0.60", "N 2.49 1.31 0.60", "Ta 1.75 5.85 0.79", "Ta -0.81 7.26 1.32", "N -0.05 2.81 1.55", "Ta 1.70 8.73 1.68", "N 2.60 4.25 1.96", "Ta -0.86 10.23 1.99", "N 0.08 5.54 2.26", "Ta 4.23 1.01 2.26", "Ta 1.69 2.43 2.66", "N 2.58 6.99 2.67", "N 0.01 8.39 3.06", "Ta -0.83 3.79 3.25", "N 2.55 9.83 3.39", "Ta 1.74 5.21 3.64", "N 2.56 0.59 3.72", "Ta -0.82 6.61 4.06", "N 0.02 1.98 4.13", "Ta 1.72 8.02 4.43", "N 2.54 3.40 4.59", "Ta -0.83 9.45 4.78", "N 0.03 4.82 5.03", "Ta 4.26 0.19 5.13", "N 2.57 6.23 5.44", "Ta 1.71 1.61 5.51", "N 0.02 7.65 5.82", "Ta 4.26 3.02 5.95", "N 2.57 9.06 6.19", "Ta 1.71 4.43 6.41", "N 0.03 10.47 6.54", "Ta -0.83 5.84 6.83", "N 0.03 1.19 6.89", "Ta 1.72 7.26 7.22", "N 2.54 2.63 7.31", "Ta -0.82 8.67 7.59", "N 0.03 4.05 7.76", "Ta 1.73 10.07 7.96", "N 2.55 5.45 8.23", "Ta 1.73 0.81 8.28", "N 0.00 6.88 8.60", "Ta 4.26 2.24 8.62", "N 2.57 8.29 9.01", "Ta 1.69 3.62 9.23", "N 0.06 9.74 9.39", "Ta -0.85 5.04 9.62", "N 0.05 0.44 9.68", "N 2.60 1.80 9.89", "Ta 1.69 6.50 10.02", "N -0.05 3.24 10.31", "Ta -0.82 7.97 10.36", "Ta 1.70 9.41 10.90", "Ta 1.75 0.17 11.12", "N 2.50 4.71 11.22", "N 0.00 6.17 11.22", "Ta 4.20 1.64 11.27", "N 2.52 1.64 12.41", "Ta 3.41 6.24 12.42", "N 0.01 0.15 12.49", "N 0.05 9.37 12.49", "Ta 0.80 4.83 12.67", "Ta 3.35 3.42 13.21", "N 2.60 7.87 13.44", "Ta 0.84 1.94 13.57", "N -0.06 6.42 13.85", "Ta 3.40 0.45 13.88", "N 2.46 5.14 14.15", "Ta -1.69 9.67 14.15", "Ta 0.86 8.25 14.55", "N -0.04 3.69 14.56", "N 2.53 2.29 14.95", "Ta 3.37 6.89 15.14", "N -0.01 0.85 15.27", "Ta 0.81 5.46 15.53", "N -0.02 10.08 15.61", "Ta 3.36 4.06 15.95", "N 2.52 8.70 16.02", "Ta 0.82 2.65 16.32", "N 0.00 7.27 16.48", "Ta 3.37 1.22 16.67", "N 2.51 5.85 16.92", "Ta -1.71 10.48 17.02", "N -0.02 4.45 17.33", "Ta 0.83 9.07 17.40", "N 2.52 3.03 17.71", "Ta -1.71 7.66 17.84", "N -0.02 1.62 18.08", "Ta 0.83 6.25 18.30", "N 2.51 0.21 18.43", "Ta 3.37 4.84 18.71", "N 2.51 9.48 18.78", "Ta 0.83 3.42 19.11", "N 0.00 8.05 19.20", "Ta 3.37 2.00 19.48", "N 2.52 6.62 19.65", "Ta 0.81 0.61 19.85", "N 0.00 5.22 20.12", "Ta 0.81 9.86 20.17", "N 2.54 3.79 20.49", "Ta -1.71 8.44 20.51", "N -0.02 2.38 20.90", "Ta 0.86 7.06 21.12", "N 2.49 0.94 21.28", "Ta 3.40 5.63 21.51", "N 2.49 10.23 21.57", "N -0.06 8.87 21.78", "Ta 0.85 4.17 21.91", "N 2.59 7.43 22.20", "Ta 3.36 2.71 22.25", "Ta 0.84 1.26 22.79", "Ta 0.80 10.50 23.01", "N 0.04 5.96 23.11", "N 2.55 4.51 23.11", "Ta -1.66 9.04 23.16"]}, "notes_on_the_results": {"doubts": ["In r²SCAN the cleaved cell is spin-polarised."]}, "run_times": ["search for the boundary's low forms, on the learned potential NEP89 (in LAMMPS) and the learned potential PET-MAD, 4 runs: 1,190 to 1,758 s each on 16 vCPUs (AMD EPYC, Intel Xeon).", "r²SCAN relaxation of the bulk, in our DFT code (2 atoms): 33 s on 16 vCPUs (AMD EPYC).", "r²SCAN relaxation of one form of the boundary, with single points of it and of the perfect crystal, in our DFT code, 4 runs (116 to 120 atoms): 1,260 to 2,264 s each on 16 vCPUs (AMD EPYC 9755, Intel Xeon 6975P-C).", "r²SCAN relaxation of one form of the boundary, with single points of it and of the perfect crystal, in our DFT code (240 atoms): 5,179 s on 32 vCPUs (Intel Xeon).", "r²SCAN single points of the bicrystal and the perfect crystal, in our DFT code (116 atoms): 2,535 s on 32 vCPUs (Intel Xeon).", "search for the weakest cut, on the learned potential PET-MAD, 2 runs (116 to 232 atoms): 111 to 273 s each on 16 vCPUs (AMD EPYC, Intel Xeon).", "r²SCAN relaxation and single point of the cleaved cell, in our DFT code, in which at least one calculation stopped for want of memory (116 atoms): 2,146 s on 32 vCPUs (Intel Xeon).", "r²SCAN relaxation and single point of the cleaved cell, in our DFT code, 4 runs (72 to 232 atoms): 260 to 1,442 s each on one H100.", "r²SCAN relaxation and single point of the cleaved cell, in our DFT code (116 atoms): 5,512 s on 32 vCPUs (AMD EPYC).", "search for the weakest cut, by annealing on broken bonds and then on the learned potential PET-MAD, 2 runs (116 to 232 atoms): 242 to 566 s each on 16 vCPUs (AMD EPYC).", "r²SCAN single point of the bicrystal, on the k-points of its wider cleaved cell, in our DFT code (116 atoms): 59 s on one H100.", "PBEsol relaxation of the bulk, in our DFT code (2 atoms): 27 s on 16 vCPUs (AMD EPYC).", "PBEsol single points of the bicrystal and the perfect crystal, in our DFT code (116 atoms): 42 s on one H100.", "PBEsol single point of the cleaved cell, in our DFT code (116 atoms): 64 s on one H100.", "RPBE relaxation of the bulk, in our DFT code (2 atoms): 26 s on 16 vCPUs (AMD EPYC).", "RPBE single points of the bicrystal and the perfect crystal, in our DFT code (116 atoms): 52 s on one H100.", "RPBE single point of the cleaved cell, in our DFT code (116 atoms): 80 s on one H100.", "r²SCAN single points of the bicrystal and the perfect crystal, in our DFT code, 2 runs (116 to 240 atoms): 80 to 291 s each on one H100.", "search for the perfect crystal's weakest flat cut, on the learned potential PET-MAD (72 atoms): 38 s on 8 vCPUs (AMD EPYC)."]}